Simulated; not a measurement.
{"series": "Ordered monolayers: R = octyl; bare monoclinic ZrO₂(-111); 4.51 molecules per nm²", "what_changes": "the head", "about": "These values are gathered from the members' own records, and the series may have further members that aren't given here. A pair of members is compared in the methods that have both. The methods disagree on it if two put it in opposite orders, each by more than any stated margin, and it's otherwise too close to tell if one is within that margin. Signs are counted likewise. A percentage is null where the mean size is within the margin. Agreement between methods doesn't show that they're right.", "quantities": [{"quantity": "the energy of the equation, per molecule, in eV", "methods_and_checks": ["Plane-wave PAW DFT in VASP 6.6.1, at 0 K with no vibrations. rev-vdW-DF2 relaxed the structures, and r²SCAN+rVV10, optB88-vdW and BEEF-vdW are single points on those. These calculations missed our marks against measured monolayers, as their changes of work function are off by 69 to 87%, mostly too negative, and their energies are unchecked. A second, harder search of 55 random layers found a packing over 0.1 eV lower for 3 of them, by up to 0.3 eV (16%). It moved their changes of work function, which depend strongly on the packing, by about 0.14 eV (12%) on average, and by up to 1.6 eV."], "members": [{"member": "R–COOH → RCOO* + H*", "rev-vdW-DF2": -2.49, "r²SCAN+rVV10": -2.7, "optB88-vdW": -2.88, "BEEF-vdW": -1.92}, {"member": "R–NH₂ → RNH₂*", "rev-vdW-DF2": -1.55, "r²SCAN+rVV10": -1.66, "optB88-vdW": -1.86, "BEEF-vdW": -1.05}, {"member": "R–OH → RO* + H*", "note": "Protons moved as it relaxed. In each cell the molecules have given 1 to the face, where by the equation they give 2. The values are of the relaxed structure.", "rev-vdW-DF2": -1.81, "r²SCAN+rVV10": -1.97, "optB88-vdW": -2.14, "BEEF-vdW": -1.26}, {"member": "R–PO(OH)₂ → RPO₃H* + H*", "note": "A proton has passed between the cell's heads, which hold 0 and 2 acidic H, so the equation gives only their average form.", "rev-vdW-DF2": -3.08, "r²SCAN+rVV10": -3.36, "optB88-vdW": -3.44, "BEEF-vdW": -2.35}, {"member": "R–SH → RS* + H*", "note": "Protons moved as it relaxed. In each cell the molecules have given 1 to the face, where by the equation they give 2. The values are of the relaxed structure.", "rev-vdW-DF2": -1.67, "r²SCAN+rVV10": -1.81, "optB88-vdW": -2.0, "BEEF-vdW": -1.07}, {"member": "R–SO₃H → RSO₃* + H*", "rev-vdW-DF2": -2.76, "r²SCAN+rVV10": -3.06, "optB88-vdW": -3.17, "BEEF-vdW": -2.14}], "agreement": {"margin": 0.1, "all methods": {"on_each_member's_sign": {"agree": 6, "disagree": 0}, "on_each_pair's_order": {"agree": 14, "disagree": 0, "too_close_to_tell": 1}}, "r²SCAN+rVV10 against rev-vdW-DF2": {"on_each_member's_sign": {"agree": 6, "disagree": 0}, "on_each_pair's_order": {"agree": 15, "disagree": 0}, "mean_difference": -0.2, "mean_absolute_difference_as_percent_of_the_mean_size": 9.0, "mean_absolute_difference_in_changes_between_members_as_percent_of_their_mean_size": 12.2}, "optB88-vdW against rev-vdW-DF2": {"on_each_member's_sign": {"agree": 6, "disagree": 0}, "on_each_pair's_order": {"agree": 15, "disagree": 0}, "mean_difference": -0.355, "mean_absolute_difference_as_percent_of_the_mean_size": 15.9, "mean_absolute_difference_in_changes_between_members_as_percent_of_their_mean_size": 6.1}, "BEEF-vdW against rev-vdW-DF2": {"on_each_member's_sign": {"agree": 6, "disagree": 0}, "on_each_pair's_order": {"agree": 14, "disagree": 0, "too_close_to_tell": 1}, "mean_difference": 0.595, "mean_absolute_difference_as_percent_of_the_mean_size": 26.7, "mean_absolute_difference_in_changes_between_members_as_percent_of_their_mean_size": 12.0}}}, {"quantity": "the change of work function, in eV", "methods_and_checks": ["Plane-wave PAW DFT in VASP 6.6.1, at 0 K with no vibrations. rev-vdW-DF2 relaxed the structures, and r²SCAN+rVV10, optB88-vdW and BEEF-vdW are single points on those. These calculations missed our marks against measured monolayers, as their changes of work function are off by 69 to 87%, mostly too negative, and their energies are unchecked. A second, harder search of 55 random layers found a packing over 0.1 eV lower for 3 of them, by up to 0.3 eV (16%). It moved their changes of work function, which depend strongly on the packing, by about 0.14 eV (12%) on average, and by up to 1.6 eV."], "members": [{"member": "R–COOH → RCOO* + H*", "rev-vdW-DF2": -1.35, "r²SCAN+rVV10": -1.33, "optB88-vdW": -1.34, "BEEF-vdW": -1.23}, {"member": "R–NH₂ → RNH₂*", "rev-vdW-DF2": -2.47, "r²SCAN+rVV10": -2.48, "optB88-vdW": -2.48, "BEEF-vdW": -2.44}, {"member": "R–OH → RO* + H*", "note": "Protons moved as it relaxed. In each cell the molecules have given 1 to the face, where by the equation they give 2. The values are of the relaxed structure.", "rev-vdW-DF2": -1.52, "r²SCAN+rVV10": -1.49, "optB88-vdW": -1.52, "BEEF-vdW": -1.45}, {"member": "R–PO(OH)₂ → RPO₃H* + H*", "note": "A proton has passed between the cell's heads, which hold 0 and 2 acidic H, so the equation gives only their average form.", "rev-vdW-DF2": -1.18, "r²SCAN+rVV10": -1.12, "optB88-vdW": -1.17, "BEEF-vdW": -1.06}, {"member": "R–SH → RS* + H*", "note": "Protons moved as it relaxed. In each cell the molecules have given 1 to the face, where by the equation they give 2. The values are of the relaxed structure.", "rev-vdW-DF2": -0.56, "r²SCAN+rVV10": -0.51, "optB88-vdW": -0.56, "BEEF-vdW": -0.5}, {"member": "R–SO₃H → RSO₃* + H*", "rev-vdW-DF2": -0.48, "r²SCAN+rVV10": -0.39, "optB88-vdW": -0.47, "BEEF-vdW": -0.35}], "agreement": {"margin": 0.3, "all methods": {"on_each_member's_sign": {"agree": 6, "disagree": 0}, "on_each_pair's_order": {"agree": 12, "disagree": 0, "too_close_to_tell": 3}}, "r²SCAN+rVV10 against rev-vdW-DF2": {"on_each_member's_sign": {"agree": 6, "disagree": 0}, "on_each_pair's_order": {"agree": 12, "disagree": 0, "too_close_to_tell": 3}, "mean_difference": 0.04, "mean_absolute_difference_as_percent_of_the_mean_size": 3.4, "mean_absolute_difference_in_changes_between_members_as_percent_of_their_mean_size": 4.9}, "optB88-vdW against rev-vdW-DF2": {"on_each_member's_sign": {"agree": 6, "disagree": 0}, "on_each_pair's_order": {"agree": 12, "disagree": 0, "too_close_to_tell": 3}, "mean_difference": 0.00333, "mean_absolute_difference_as_percent_of_the_mean_size": 0.5, "mean_absolute_difference_in_changes_between_members_as_percent_of_their_mean_size": 1.1}, "BEEF-vdW against rev-vdW-DF2": {"on_each_member's_sign": {"agree": 6, "disagree": 0}, "on_each_pair's_order": {"agree": 12, "disagree": 0, "too_close_to_tell": 3}, "mean_difference": 0.0883, "mean_absolute_difference_as_percent_of_the_mean_size": 7.0, "mean_absolute_difference_in_changes_between_members_as_percent_of_their_mean_size": 5.6}}}]}